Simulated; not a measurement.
{"subject": "Diffusion of Cl along the Σ3 (112)[1-10] symmetric tilt boundary of Mo (bcc)", "series": ["Solutes and the host's own atoms diffusing along the Σ3 (112)[1-10] symmetric tilt boundary of Mo (bcc), in which the moving element changes", "Diffusion of Cl along grain boundaries of Mo (bcc), in which the boundary changes", "Diffusion of Cl along the Σ3 (112)[1-10] symmetric tilt boundary of metals, in which the host changes"], "method": "Plane-wave PAW r²SCAN, at a cutoff of 450 eV, with no spin–orbit coupling, zero-point energy, tunnelling or entropy. The periodic cell has 120 sites and one defect, 8.9 Å from its images. Its size is fixed, as are the atoms at its second boundary, 12.9 Å away. The perfect crystal's cell has 128 sites, and meshes that are about as dense. A learned potential proposed the defect's forms and the hops between them, some of several atoms at once, within about 4.5 Å of the boundary. An optimiser of ours then relaxed on r²SCAN's forces the forms that might be lowest, and the forms and saddles of the lowest routes, aiming at 0.03 eV/Å, on 6 k-points and with a Gaussian smearing of 0.25 eV. Those runs had no spin. Hops in which atoms pass from site to site in a ring round the cell were left out. Each relaxed hop was traced from end to end, in steps that move no atom by more than about 1 Å, so a short one may have no points but its ends and its top. No frequencies were calculated. Each energy is a single point on 30 k-points, with a search for lower electronic states, extrapolated from a smearing of 0.15 eV. There the program solves a few k-points and interpolates to the rest, and the search's trials take a coarser mesh. The other methods are such single points on r²SCAN's deciding structures, on 30 k-points, scaled to their own volume of Mo: PBEsol (390 eV, lengths × 0.9932) and RPBE (390 eV, lengths × 1.008). Lengths, charges and moments are r²SCAN's. A route is a chain of hops that carries Cl on without end, at least partly along the named direction, and its migration barrier is its highest point over that defect's lowest form. A guest and its vacancy or extra atom travel together, within about half the cell's width, so routes on which they part are left out. Each activation energy counts from the lowest state in its own cell, so where the boundary binds the mover it can have a higher one than the crystal and still carry more. An activation energy adds the cost of forming that defect from the lowest state of Cl in the same cell, with the host's atoms taken from or given to the perfect crystal.", "known_errors": "In random cases without a gap, a second search, twice as hard and on another potential, changed the easiest direction's value by 0.03 eV on average (2% of the mean value), and by over 0.1 eV in 4 of 32, and the other direction's by 0.02 eV on average (1% of the mean value), and by over 0.1 eV in 3 of 32. In tests, mostly of metals' grain boundaries, a new search in a cell of about twice the area changed the easiest direction's value by 0.15 eV on average (8% of the mean value), and by over 0.1 eV in 7 of 12, and the other direction's by 0.13 eV on average (6% of the mean value), and by over 0.1 eV in 3 of 11. One ordered boundary or interface at 0 K isn't a real one, which is more disordered and has many routes.", "lab_check": "This sort missed its lab check, of activation energies in metals. Differences between guests in one metal were off by 0.41 eV, or 148% of their measured size. Differences between metals' self-diffusion were off by 0.50 eV, or 54% of their measured size. Most guests' measurements are of the triple product, which includes segregation, and were compared with the route's top over the guest in the perfect crystal. The median of three of our higher-energy boundaries stood for a polycrystal. Each was taken in its easiest direction, though a real polycrystal needs the harder ones too.", "clean_boundary": {"method": "r²SCAN", "crystal": "bcc", "sigma": 3, "disorientation_deg": 60.0, "energy_J_m2": 0.627, "excess_volume_A": 0.07, "work_of_separation_J_m2": 5.64, "roomiest_hole_radius_A": 1.95, "roomiest_hole_radius_in_the_bulk_A": 1.76, "repeat_in_coincidence_cells": 1, "found_by": "A search of 3,682 trials on interatomic potentials, ranked by the learned PET-MAD, varied the grains' slide, the boundary's number of atoms and its repeat, at the crystal's composition. r²SCAN relaxed the lowest candidates, and this is the lowest of those that ended soundly, or the simplest that ties with it."}, "in_the_perfect_crystal": [{"defect": "Cl on a site", "searched": {"PET-MAD": {"starts": 5, "forms": 1}, "r²SCAN": {"forms": 1}}, "forms": [{"form": "A", "Cl": {"neighbours_A": {"Mo": [2.49, 2.49, 2.49, 2.49]}, "next_atom_beyond_those_A": 2.77, "Voronoi_volume_A3": 15.7, "from_the_nearest_Mo_site_A": 0.47, "Bader_charge_e": -0.8}, "over_the_lowest_form_eV": {"r²SCAN": 0.0}}], "lowest_form_over_the_lowest_state_of_Cl_here_eV": {"r²SCAN": 0.0, "PBEsol": 0.0, "RPBE": 0.0}}, {"defect": "Cl in place of Mo, with one Mo vacancy", "not_calculated": "The learned potential put this defect's forms, and any routes that it found, over 1 eV above another's."}, {"defect": "Cl as an interstitial, or on a site beside an interstitial Mo atom", "searched": {"PET-MAD": {"starts": 42, "forms": 2, "paths": 99}, "r²SCAN": {"forms": 2, "paths": 4, "further_tops_looked_at": 4}}, "forms": [{"form": "A", "Cl": {"neighbours_A": {"Mo": [2.17, 2.17, 2.17, 2.17]}, "next_atom_beyond_those_A": 2.86, "Voronoi_volume_A3": 12.3, "from_the_nearest_Mo_site_A": 1.76, "Bader_charge_e": -0.99}, "over_the_lowest_form_eV": {"r²SCAN": 0.0}}], "lowest_form_over_the_lowest_state_of_Cl_here_eV": {"r²SCAN": 2.98, "PBEsol": 3.1, "RPBE": 2.92}, "main_hops": [{"hop": 1, "between_forms": ["A", "A"], "atoms_that_move_A": [["Cl", 1.11]], "Cl_at_the_top": {"neighbours_A": {"Mo": [2.15, 2.15, 2.17, 2.38, 2.4]}, "next_atom_beyond_those_A": 2.9, "Voronoi_volume_A3": 12.5, "Bader_charge_e": -0.99}, "top_over_its_two_ends_eV": {"r²SCAN": [0.09, 0.09]}, "top_over_the_lowest_form_eV": {"r²SCAN": 0.09}}], "lowest_route_in_any_direction": {"hops_in_a_repeat": 3, "repeat_A": 2.74, "highest_hop": 1, "migration_barrier_eV": {"r²SCAN": 0.09, "PBEsol": 0.06, "RPBE": 0.08}}}], "at_the_boundary": [{"defect": "Cl on a site", "searched": {"PET-MAD": {"starts": 20, "forms": 4}, "r²SCAN": {"forms": 1}}, "forms": [{"form": "A", "Cl": {"height_A": 0.96, "neighbours_A": {"Mo": [2.42, 2.49, 2.5, 2.5]}, "next_atom_beyond_those_A": 3.01, "Voronoi_volume_A3": 16.1, "from_the_nearest_Mo_site_A": 0.49, "Bader_charge_e": -0.8}, "over_the_lowest_form_eV": {"r²SCAN": 0.0}}], "lowest_form_over_the_lowest_state_of_Cl_here_eV": {"r²SCAN": 0.0, "PBEsol": 0.0, "RPBE": 0.0}}, {"defect": "Cl in place of Mo, with one Mo vacancy", "not_calculated": "The learned potential put this defect's forms, and any routes that it found, over 1 eV above another's."}, {"defect": "Cl as an interstitial, or on a site beside an interstitial Mo atom", "searched": {"PET-MAD": {"starts": 124, "forms": 25, "paths": 531}, "r²SCAN": {"forms": 7, "paths": 7, "further_tops_looked_at": 23}}, "forms": [{"form": "A", "Cl": {"height_A": 0.0, "neighbours_A": {"Mo": [2.19, 2.23, 2.23, 2.31, 2.31]}, "next_atom_beyond_those_A": 2.65, "Voronoi_volume_A3": 11.9, "from_the_nearest_Mo_site_A": 1.69, "Bader_charge_e": -1.08}, "over_the_lowest_form_eV": {"r²SCAN": 0.0}}, {"form": "B", "Cl": {"height_A": 2.01, "neighbours_A": {"Mo": [2.21, 2.21, 2.23, 2.42, 2.44]}, "next_atom_beyond_those_A": 3.08, "Voronoi_volume_A3": 13.2, "from_the_nearest_Mo_site_A": 1.35, "Bader_charge_e": -0.97}, "host_atoms_well_off_their_sites": 1, "over_the_lowest_form_eV": {"r²SCAN": 0.91}}, {"form": "C", "Cl": {"height_A": 1.26, "neighbours_A": {"Mo": [2.19, 2.19, 2.26, 2.26, 2.39, 2.66]}, "next_atom_beyond_those_A": 2.97, "Voronoi_volume_A3": 12.0, "from_the_nearest_Mo_site_A": 1.57, "Bader_charge_e": -1.07}, "over_the_lowest_form_eV": {"r²SCAN": 0.96}}], "lowest_form_over_the_lowest_state_of_Cl_here_eV": {"r²SCAN": 1.3, "PBEsol": 1.34, "RPBE": 1.38}, "main_hops": [{"hop": 1, "between_forms": ["A", "C"], "atoms_that_move_A": [["Cl", 2.94]], "Cl_at_the_top": {"height_A": 0.48, "neighbours_A": {"Mo": [2.17, 2.17, 2.2, 2.38, 2.42]}, "next_atom_beyond_those_A": 2.87, "Voronoi_volume_A3": 12.8, "Bader_charge_e": -0.98}, "top_over_its_two_ends_eV": {"r²SCAN": [1.12, 0.16]}, "top_over_the_lowest_form_eV": {"r²SCAN": 1.12}}, {"hop": 2, "between_forms": ["A", "B"], "atoms_that_move_A": [["Cl", 2.15], ["Mo", 0.83]], "Cl_at_the_top": {"height_A": 0.97, "neighbours_A": {"Mo": [2.19, 2.21, 2.21, 2.36]}, "next_atom_beyond_those_A": 2.73, "Voronoi_volume_A3": 13.3, "Bader_charge_e": -0.94}, "top_over_its_two_ends_eV": {"r²SCAN": [1.13, 0.22]}, "top_over_the_lowest_form_eV": {"r²SCAN": 1.13}}, {"hop": 3, "between_forms": ["C", "C"], "atoms_that_move_A": [["Cl", 1.35]], "Cl_at_the_top": {"height_A": 1.11, "neighbours_A": {"Mo": [2.17, 2.2, 2.24, 2.27, 2.39, 2.55]}, "next_atom_beyond_those_A": 3.16, "Voronoi_volume_A3": 12.1, "Bader_charge_e": -1.05}, "top_over_its_two_ends_eV": {"r²SCAN": [0.18, 0.18]}, "top_over_the_lowest_form_eV": {"r²SCAN": 1.14}}, {"hop": 4, "between_forms": ["B", "C"], "atoms_that_move_A": [["Cl", 1.97], ["Mo", 0.81]], "Cl_at_the_top": {"height_A": 1.35, "neighbours_A": {"Mo": [2.18, 2.2, 2.23, 2.38, 2.42]}, "next_atom_beyond_those_A": 2.87, "Voronoi_volume_A3": 12.7, "Bader_charge_e": -1.0}, "top_over_its_two_ends_eV": {"r²SCAN": [0.25, 0.2]}, "top_over_the_lowest_form_eV": {"r²SCAN": 1.17}}], "lowest_route_along_[1-10]": {"hops_in_a_repeat": 4, "repeat_A": {"[1-10]": 4.46, "[11-1]": 0.0}, "highest_hop": 3, "migration_barrier_eV": {"r²SCAN": 1.14, "PBEsol": 1.13, "RPBE": 1.06}}, "lowest_route_along_[11-1]": {"hops_in_a_repeat": 3, "repeat_A": {"[1-10]": 4.46, "[11-1]": 2.73}, "highest_hop": 4, "migration_barrier_eV": {"r²SCAN": 1.17, "PBEsol": 1.16, "RPBE": 1.07}}}], "result": {"in the perfect crystal": {"carried_in_r²SCAN_by": "Cl as an interstitial, or on a site beside an interstitial Mo atom", "activation_energy_eV": {"r²SCAN": 3.07, "PBEsol": 3.16, "RPBE": 2.99}}, "along [1-10]": {"carried_in_r²SCAN_by": "Cl as an interstitial, or on a site beside an interstitial Mo atom", "activation_energy_eV": {"r²SCAN": 2.45, "PBEsol": 2.47, "RPBE": 2.44}}, "along [11-1]": {"carried_in_r²SCAN_by": "Cl as an interstitial, or on a site beside an interstitial Mo atom", "activation_energy_eV": {"r²SCAN": 2.47, "PBEsol": 2.5, "RPBE": 2.44}}, "segregation_energy_eV_negative_if_bound": {"r²SCAN": -0.63, "PBEsol": -0.5, "RPBE": -0.55}, "easiest_top_over_the_lowest_state_in_the_perfect_crystal_eV": {"r²SCAN": 1.82, "PBEsol": 1.98, "RPBE": 1.89}, "easiest_direction_less_the_perfect_crystal_eV": {"r²SCAN": -0.62, "PBEsol": -0.69, "RPBE": -0.56}, "agreement": "The methods agree on the sign. In r²SCAN, PBEsol and RPBE the activation energy is lower along the boundary. They span 0.13 eV, or 19% of the largest.", "with_the_segregation_energy_counted": {"about": "That difference plus the segregation energy is the change in the activation energy of the flux of Cl, while it's dilute and in equilibrium with the perfect crystal. A strongly bound one soon fills its sites, and then gains less.", "easiest_direction_less_the_perfect_crystal_eV": {"r²SCAN": -1.25, "PBEsol": -1.19, "RPBE": -1.11}, "agreement": "The methods agree on the sign. In r²SCAN, PBEsol and RPBE that flux has a lower activation energy along the boundary. They span 0.14 eV, or 11% of the largest."}, "log10_rates": {"about": "The common logarithm of (kT/h) exp(−E/kT), per second, with that activation energy as E. The prefactor is assumed, and entropies and correlation are left out, so it may be off by a few powers of ten.", "at_100_C": {"easiest direction": {"r²SCAN": -20.2, "PBEsol": -20.5, "RPBE": -20.1, "spread": 0.4}, "perfect crystal": {"r²SCAN": -28.6, "PBEsol": -29.8, "RPBE": -27.5, "spread": 2.3}}, "at_400_C": {"easiest direction": {"r²SCAN": -5.2, "PBEsol": -5.3, "RPBE": -5.1, "spread": 0.2}, "perfect crystal": {"r²SCAN": -9.8, "PBEsol": -10.5, "RPBE": -9.2, "spread": 1.3}}}}, "structures": {"of": "Cl as an interstitial, or on a site beside an interstitial Mo atom, at the boundary, relaxed in r²SCAN", "cell_A": [[8.9117, 0.0, 0.0], [4.4559, 8.186, 0.0], [0.0, 0.0, 25.8702]], "boundary_at_z_A": 12.94, "symbols": "Mo Mo Mo Mo Mo Mo Mo Mo Mo Mo Mo Mo Mo Mo Mo Mo Mo Mo Mo Mo Mo Mo Mo Mo Mo Mo Mo Mo Mo Mo Mo Mo Mo Mo Mo Mo Mo Mo Mo Mo Mo Mo Mo Mo Mo Mo Mo Mo Mo Mo Mo Mo Mo Mo Mo Mo Mo Mo Mo Mo Mo Mo Mo Mo Mo Mo Mo Mo Mo Mo Mo Mo Mo Mo Mo Mo Mo Mo Mo Mo Mo Mo Mo Mo Mo Mo Mo Mo Mo Mo Mo Mo Mo Mo Mo Mo Mo Mo Mo Mo Mo Mo Mo Mo Mo Mo Mo Mo Mo Mo Mo Mo Mo Mo Mo Mo Mo Mo Mo Mo Cl", "lowest_form_A": [[2.23, 0.47, 0.0], [0.0, 2.27, 1.36], [0.0, 2.27, 24.51], [6.68, 0.47, 0.0], [4.46, 2.27, 1.36], [4.46, 2.27, 24.51], [6.68, 3.2, 0.0], [4.46, 5.0, 1.36], [4.46, 5.0, 24.51], [6.68, 5.92, 0.0], [4.46, 7.73, 1.36], [4.46, 7.73, 24.51], [11.14, 3.2, 0.0], [8.91, 5.0, 1.36], [8.91, 5.0, 24.51], [11.14, 5.92, 0.0], [8.91, 7.73, 1.36], [8.91, 7.73, 24.51], [2.23, 1.37, 2.6], [-0.0, 0.44, 3.88], [2.22, 2.26, 5.15], [-0.0, 1.35, 6.44], [2.22, 0.45, 7.73], [-0.01, 2.28, 8.98], [2.24, 1.36, 10.29], [-0.01, 0.58, 11.48], [2.25, 2.32, 12.94], [-0.01, 0.57, 14.39], [2.24, 1.36, 15.59], [-0.01, 2.28, 16.89], [2.22, 0.45, 18.14], [-0.01, 1.35, 19.43], [2.22, 2.26, 20.72], [-0.0, 0.44, 21.99], [2.23, 1.37, 23.27], [6.68, 1.37, 2.6], [4.45, 0.44, 3.88], [6.68, 2.26, 5.15], [4.45, 1.36, 6.43], [6.68, 0.45, 7.72], [4.45, 2.28, 8.99], [6.7, 1.38, 10.27], [4.57, 0.51, 11.52], [6.71, 2.28, 12.94], [4.57, 0.51, 14.35], [6.7, 1.38, 15.6], [4.45, 2.27, 16.89], [6.68, 0.45, 18.16], [4.45, 1.36, 19.44], [6.68, 2.26, 20.72], [4.45, 0.44, 21.99], [6.68, 1.37, 23.27], [6.68, 4.1, 2.6], [4.45, 3.17, 3.88], [6.68, 4.99, 5.15], [4.46, 4.08, 6.42], [6.68, 3.18, 7.72], [4.45, 4.97, 8.94], [6.68, 4.09, 10.3], [4.45, 3.17, 11.56], [6.68, 4.96, 12.94], [4.45, 3.17, 14.32], [6.68, 4.09, 15.58], [4.44, 4.97, 16.93], [6.68, 3.18, 18.16], [4.46, 4.08, 19.45], [6.68, 4.99, 20.72], [4.45, 3.17, 21.99], [6.68, 4.1, 23.27], [6.68, 6.83, 2.6], [4.45, 5.9, 3.88], [6.68, 7.72, 5.16], [4.45, 6.82, 6.43], [6.68, 5.91, 7.73], [4.46, 7.72, 9.0], [6.69, 6.82, 10.28], [4.29, 5.73, 11.38], [7.16, 7.87, 12.94], [4.29, 5.73, 14.49], [6.69, 6.82, 15.59], [4.45, 7.72, 16.87], [6.68, 5.91, 18.14], [4.45, 6.82, 19.44], [6.68, 7.72, 20.72], [4.45, 5.9, 21.99], [6.68, 6.83, 23.27], [11.14, 4.1, 2.6], [8.91, 3.17, 3.88], [11.14, 4.99, 5.15], [8.9, 4.09, 6.44], [11.13, 3.17, 7.72], [8.9, 5.0, 9.0], [11.09, 4.05, 10.28], [8.9, 3.22, 11.56], [11.04, 4.98, 12.94], [8.9, 3.21, 14.31], [11.09, 4.05, 15.6], [8.9, 5.0, 16.87], [11.13, 3.17, 18.16], [8.9, 4.09, 19.43], [11.14, 4.99, 20.72], [8.91, 3.17, 21.99], [11.14, 4.1, 23.27], [11.14, 6.83, 2.6], [8.91, 5.9, 3.88], [11.13, 7.72, 5.15], [8.9, 6.82, 6.44], [11.13, 5.9, 7.72], [8.91, 7.73, 8.99], [11.12, 6.82, 10.26], [8.91, 5.92, 11.55], [11.11, 7.7, 12.94], [8.91, 5.91, 14.33], [11.12, 6.82, 15.61], [8.91, 7.73, 16.88], [11.13, 5.9, 18.16], [8.9, 6.81, 19.43], [11.14, 7.72, 20.72], [8.91, 5.9, 21.99], [11.14, 6.83, 23.27], [5.11, 7.1, 12.94]], "top_of_the_easiest_route_A": [[2.23, 0.47, 0.0], [0.0, 2.27, 1.36], [0.0, 2.27, 24.51], [6.68, 0.47, 0.0], [4.46, 2.27, 1.36], [4.46, 2.27, 24.51], [6.68, 3.2, 0.0], [4.46, 5.0, 1.36], [4.46, 5.0, 24.51], [6.68, 5.92, 0.0], [4.46, 7.73, 1.36], [4.46, 7.73, 24.51], [11.14, 3.2, 0.0], [8.91, 5.0, 1.36], [8.91, 5.0, 24.51], [11.14, 5.92, 0.0], [8.91, 7.73, 1.36], [8.91, 7.73, 24.51], [2.22, 1.4, 2.6], [-0.01, 0.49, 3.88], [2.22, 2.34, 5.16], [-0.01, 1.46, 6.44], [2.21, 0.56, 7.73], [0.01, 2.43, 8.98], [2.13, 1.5, 10.3], [2.18, 2.08, 13.02], [0.01, 0.27, 14.38], [2.23, 1.2, 15.59], [0.01, 2.13, 16.89], [2.24, 0.33, 18.16], [0.01, 1.26, 19.44], [2.23, 2.19, 20.72], [0.0, 0.39, 22.0], [2.23, 1.34, 23.28], [6.68, 1.4, 2.6], [4.45, 0.49, 3.88], [6.67, 2.34, 5.15], [4.44, 1.46, 6.44], [6.67, 0.55, 7.69], [4.41, 2.42, 9.0], [6.69, 1.72, 10.03], [4.15, 0.73, 11.62], [6.69, 2.37, 13.03], [4.48, 0.24, 14.34], [6.69, 1.17, 15.6], [4.47, 2.12, 16.88], [6.69, 0.33, 18.17], [4.46, 1.26, 19.44], [6.69, 2.19, 20.73], [4.46, 0.39, 22.0], [6.68, 1.34, 23.28], [6.68, 4.13, 2.6], [4.45, 3.22, 3.88], [6.67, 5.08, 5.15], [4.43, 4.18, 6.44], [6.67, 3.34, 7.67], [4.45, 5.14, 9.01], [6.67, 4.28, 10.3], [4.42, 3.42, 11.57], [6.69, 4.97, 12.99], [4.47, 2.99, 14.31], [6.7, 3.92, 15.63], [4.47, 4.84, 16.9], [6.69, 3.05, 18.16], [4.46, 3.99, 19.44], [6.69, 4.92, 20.72], [4.46, 3.12, 21.99], [6.69, 4.07, 23.28], [6.68, 6.86, 2.6], [4.45, 5.95, 3.89], [6.68, 7.8, 5.16], [4.44, 6.91, 6.44], [6.67, 6.04, 7.74], [4.43, 7.87, 9.01], [6.66, 6.96, 10.32], [4.48, 6.07, 11.58], [6.65, 7.62, 13.03], [4.51, 5.66, 14.37], [6.7, 6.66, 15.61], [4.48, 7.58, 16.9], [6.7, 5.79, 18.17], [4.46, 6.72, 19.45], [6.69, 7.65, 20.73], [4.46, 5.85, 22.0], [6.69, 6.8, 23.28], [11.14, 4.13, 2.6], [8.9, 3.22, 3.88], [11.13, 5.07, 5.15], [8.9, 4.19, 6.44], [11.13, 3.3, 7.72], [8.89, 5.15, 9.02], [11.12, 4.22, 10.32], [8.89, 3.38, 11.56], [11.13, 4.69, 13.02], [8.9, 3.0, 14.32], [11.15, 3.9, 15.61], [8.92, 4.85, 16.89], [11.15, 3.05, 18.16], [8.91, 3.99, 19.44], [11.14, 4.92, 20.73], [8.91, 3.12, 22.0], [11.14, 4.07, 23.28], [11.14, 6.86, 2.6], [8.9, 5.95, 3.88], [11.13, 7.79, 5.16], [8.9, 6.91, 6.44], [11.12, 6.02, 7.74], [8.88, 7.87, 9.01], [11.14, 6.88, 10.27], [8.89, 6.05, 11.62], [11.34, 7.16, 13.3], [8.91, 5.71, 14.34], [11.16, 6.62, 15.72], [8.91, 7.59, 16.88], [11.14, 5.78, 18.19], [8.92, 6.72, 19.44], [11.14, 7.65, 20.73], [8.91, 5.85, 22.0], [11.14, 6.8, 23.28], [-0.0, 0.61, 11.61], [-2.54, 0.48, 11.82]]}, "run_times": ["search for forms and paths on the learned potential PET-MAD, 21 runs (120 to 129 atoms): 3 to 2,077 s each on 8 vCPUs (AMD EPYC, Intel Xeon).", "search for forms and paths on the learned potential PET-MAD, 2 runs (119 to 121 atoms): 1,817 to 3,408 s each on 16 vCPUs (AMD EPYC).", "r²SCAN relaxations of forms, paths and saddles in the DFT code, 36 runs (120 to 129 atoms): 185 to 6,281 s each on 8 vCPUs (AMD EPYC, AMD EPYC 9755, Intel Xeon).", "r²SCAN single point, with a search for lower electronic states, in the DFT code, 5 runs (120 to 129 atoms): 265 to 707 s each on 16 vCPUs (AMD EPYC, Intel Xeon).", "PBEsol stresses of the perfect crystal, for its lattice, in the DFT code (1 atoms): 5 s on 16 vCPUs (AMD EPYC).", "PBEsol single point, with a search for lower electronic states, in the DFT code, 5 runs (120 to 129 atoms): 278 to 486 s each on 16 vCPUs (Intel Xeon, Intel Xeon 6975P-C).", "RPBE stresses of the perfect crystal, for its lattice, in the DFT code (1 atoms): 4 s on 16 vCPUs (AMD EPYC).", "RPBE single point, with a search for lower electronic states, in the DFT code, 5 runs (120 to 129 atoms): 209 to 495 s each on 16 vCPUs (AMD EPYC, Intel Xeon, Intel Xeon 6975P-C).", "r²SCAN single point, with a search for lower electronic states, in the DFT code, 7 runs (121 atoms): 37 to 46 s each on one H100.", "PBEsol single point, with a search for lower electronic states, in the DFT code, 5 runs (121 atoms): 24 to 37 s each on one H100.", "RPBE single point, with a search for lower electronic states, in the DFT code, 5 runs (121 atoms): 23 to 27 s each on one H100.", "r²SCAN single point, with a search for lower electronic states, in the DFT code (120 atoms): 39 s on one H200.", "PBEsol single point, with a search for lower electronic states, in the DFT code (128 atoms): 24 s on one H200.", "RPBE single point, with a search for lower electronic states, in the DFT code (128 atoms): 18 s on one H200."]}